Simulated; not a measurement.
{"reaction": "Si(CH3)3(NHSi(CH3)3) + B(OH)(OSiH3)2 → Si(CH3)3(OB(OSiH3)2) + Si(CH3)3(NH2)", "site": "B(OH)(OSiH3)2 stands for boron's hydroxyl. The surface is silica.", "what": "Exchange. It breaks Si–N and H–O, and makes Si–O and H–N.", "about": "In area-selective deposition, unwanted growth often starts at a few sites or flaws of the surface that should stay bare. This is one first reaction at such a site, of a precursor, a fragment of one, an inhibitor, a co-reactant or a by-product. The second reactant is a small molecule that stands for one site of a surface, and its other groups only cap the bonds that would go on into the solid. It's free in the gas, so it lacks the solid's stiffness, crowding and neighbouring sites, and a cap that bends round and binds can set a value or a trend. Each molecule is taken as a monomer, though some dimerise, as many of Al's do. The entropies and rates are those of two free molecules, so they don't give a chance of sticking to a surface. The reaction was listed by rule, so the same pair may react faster in another way, and its molecules may never have been made. A complex may be held by a cap, and needn't be the lowest. Formulas show which atoms were joined at the start, and no multiple bonds.", "method": {"program": "PySCF 2.15.1, in Gaussian basis sets with density fitting. Elements beyond Kr have scalar-relativistic core potentials, and lighter ones no relativity.", "search": "The learned potential OrbMol-v2 searched each molecule's shapes, conformers and spins. It sought the path from random guesses with the bonds half made, and by drawing the free molecules together, and followed each saddle down on both sides. Isomers of one complex are taken to interconvert freely.", "structures": "The lowest few forms of each molecule and the lowest path's saddles were relaxed in ωB97X-D3(BJ), in def2-TZVP with def2-SVP on C and H. So were that path's intermediates, and the reactants' complex and the deepest one where the potential binds them by over 34 kJ/mol, in one whole spin. That functional also gave the harmonic vibrations (by finite differences), the dipoles, the Mayer bond orders and the Hirshfeld charges, whose free atoms are spherical, spin-restricted Hartree–Fock ones.", "energies": "Single points on those structures in def2-TZVPD, with no counterpoise correction. ωB97M-V is the main method, and each molecule has the spin that is lowest in it. Open shells are unrestricted, and so is a singlet saddle, pair's complex or molecule with a partly filled d shell, where ωB97X-D3(BJ) finds that lower. Those states were tested for stability only in that functional, from which the others start. The d⁰ molecules of Cr, Ru and Os were tested too, unless a doubt says otherwise, but are taken as open shells only where all four functionals prefer that by 8 kJ/mol or more, since exact exchange favours it. Other singlet molecules are restricted and untested. r²SCAN has no exact exchange, and usually puts barriers too low. Spin–orbit coupling is left out, but for the levels of free O, OH and halogen atoms, which are from separate first-order PBE0 runs in our DFT code.", "thermal_terms": "Ideal gases at 1 bar, of rigid rotors with unscaled harmonic vibrations, each in one conformer. The entropy of modes under about 100 cm⁻¹ is damped by Grimme's formula. All the methods share these terms.", "rates": "Transition-state theory from the free reactants over each saddle, with Eckart's tunnelling. That is in series with their meeting, as hard spheres 5 Å across, and with the products' parting, by detailed balance with such a meeting (or for a single product, with its falling apart at kT/h). They're forward rates, in the limit of high pressure, with any complex in a steady state. An error of 10 kJ/mol changes one eightfold at 300 °C. The shared entropies' error can be tenfold too, and isn't in the spread."}, "known_errors": ["Against measurements on small molecules, ωB97M-V missed three of our five marks. Its reaction enthalpies are off by 7 kJ/mol on average (8%) in 27 cases with no transition metal, which passed, and by 20 (24%) in 14 with one, which missed. Its 16 rates of abstraction are off threefold on average, which passed. Its 12 other rates are off twentyfold, and their changes between like cases by 106%, which missed. The worst are its only two of transition metals: Ti(NMe2)4 with NH3 is ten million times too slow, for no known reason, and Fe(CO)4 with H2, which changes spin, 20,000 times too fast. Its 20 activation energies are off by 7 kJ/mol (42%), which missed. In that order CCSD(T), which lacks that Ti case, is off by 6%, 16%, elevenfold, eightfold and 21%. Four more cases have no calculated rate. Nearly all the rates are of silanes and germanes, and none is of Mo, W, Ru, Rh or Ir, nor of an exchange between centres, a silylation, an addition to an oxo or a transfer of O.", "In 47 random cases with a rate, most of them small, a separate search from other random starts gave one over ten times higher in 1 (2%), by 300,000 times, and over ten times lower in 2.", "DFT refines only the potential's lowest saddle for a stage, unless that fails. ", "No site's model was checked against a measurement on a surface. So a small difference between two sites may be chance."], "molecules": {"Si(CH3)3(NHSi(CH3)3)": {"spin": "singlet", "reacting_bonds": ["Si–N 1.73 Å, order 1.08"], "charges_e": ["Si +0.42"], "dipole_D": 0.46, "symmetry_number": 2}, "B(OH)(OSiH3)2": {"spin": "singlet", "reacting_bonds": ["H–O 0.96 Å, order 0.91"], "dipole_D": 0.68, "symmetry_number": 1}, "Si(CH3)3(OB(OSiH3)2)": {"spin": "singlet", "reacting_bonds": ["Si–O 1.68 Å, order 1.01"], "charges_e": ["Si +0.46"], "dipole_D": 1.12, "symmetry_number": 1}, "Si(CH3)3(NH2)": {"spin": "singlet", "reacting_bonds": ["H–N 1.01 Å, order 0.95"], "dipole_D": 0.75, "symmetry_number": 1}}, "reaction_enthalpy_at_298_K_kJ_mol": {"ωB97M-V": -45.1, "PW6B95-D3(BJ)": -44.3, "PBE0-D3(BJ)": -41.2, "r²SCAN-D4": -47.3, "range": "6.1 kJ/mol, 14% of their mean size", "signs": "agree"}, "of_which_zero_point_kJ_mol": -1.7, "reaction_entropy_at_298_K_J_mol_K": 6.6, "ωB97M-V_reaction_free_energy_at_1_bar_kJ_mol": {"100 °C": -47.4, "200 °C": -47.8, "300 °C": -48.2, "400 °C": -48.5}, "paths": [{"whole_spin": "singlet", "tries": 224, "path": "The lowest found. A lower one may exist.", "stages": [{"saddle_between": "the reactants' complex and the products' complex, by descents on the potential, whose saddle is like this one", "imaginary_mode_cm-1": "133i", "enthalpy_over_the_free_reactants_at_298_K_kJ_mol": {"ωB97M-V": 69.5, "PW6B95-D3(BJ)": 70.5, "PBE0-D3(BJ)": 69.0, "r²SCAN-D4": 68.3, "range": "2.2 kJ/mol, 3% of their mean size", "signs": "agree"}, "of_which_zero_point_kJ_mol": 8.8, "entropy_at_298_K_J_mol_K": -209.1, "parting": ["Si–N 1.88 Å, order 0.79", "H–O 1.65 Å, order 0.08"], "forming": ["Si–O 2.35 Å, order 0.25", "H–N 1.05 Å, order 0.84"], "charge_on_the_first_reactants_atoms_e": 0.38, "structure_Å": "C 0.00 0.00 0.00; H 0.42 -1.00 -0.19; H -1.09 -0.11 0.11; H 0.39 0.37 0.96; Si 0.34 1.17 -1.40; C -0.35 0.51 -3.00; H -0.10 1.17 -3.84; H -1.45 0.46 -2.94; H 0.02 -0.50 -3.22; C -0.25 2.90 -1.07; H -1.33 2.87 -0.88; H -0.05 3.54 -1.93; H 0.25 3.34 -0.20; N 2.14 1.23 -1.69; H 2.46 0.37 -2.13; Si 3.36 1.74 -0.35; C 3.59 0.00 0.38; H 3.98 -0.72 -0.36; H 2.67 -0.43 0.81; H 4.33 0.04 1.19; C 5.06 2.14 -1.01; H 5.84 1.52 -0.53; H 5.28 3.21 -0.84; H 5.10 1.98 -2.10; C 2.66 2.72 1.06; H 2.58 3.79 0.83; H 1.69 2.33 1.39; H 3.35 2.60 1.91; O 2.81 3.54 -1.76; H 2.31 2.06 -2.30; B 2.90 4.85 -1.75; O 2.58 5.62 -2.90; Si 2.19 4.82 -4.28; H 1.90 5.84 -5.32; H 0.98 3.97 -4.12; H 3.30 3.95 -4.77; O 3.29 5.61 -0.64; Si 3.42 7.25 -0.59; H 3.87 7.60 0.78; H 4.41 7.76 -1.57; H 2.11 7.91 -0.84"}], "lowest_complexes_found": [{"what": "the reactants' complex", "enthalpy_over_the_free_reactants_at_298_K_kJ_mol": {"ωB97M-V": -35.2, "PW6B95-D3(BJ)": -33.1, "PBE0-D3(BJ)": -39.3, "r²SCAN-D4": -38.4, "range": "6.2 kJ/mol, 17% of their mean size", "signs": "agree"}, "entropy_at_298_K_J_mol_K": -176.4, "parting": ["Si–N 1.75 Å, order 0.99", "H–O 0.99 Å, order 0.84"], "forming": ["Si–O 3.66 Å, order 0.02", "H–N 1.86 Å, order 0.10"], "charge_on_the_first_reactants_atoms_e": 0.09}]}], "rates": {"°C": [100, 200, 300, 400], "log10_rate_constant_cm3_per_molecule_and_s": {"ωB97M-V": [-27.2, -25.0, -23.6, -22.6], "PW6B95-D3(BJ)": [-27.3, -25.1, -23.7, -22.7], "PBE0-D3(BJ)": [-27.1, -25.0, -23.6, -22.6], "r²SCAN-D4": [-27.0, -24.9, -23.5, -22.5], "range": [0.3, 0.2, 0.2, 0.2]}, "ωB97M-V_log10_chance_per_collision": [-17.6, -15.5, -14.1, -13.2], "ωB97M-V_limited_at_300_°C_by": "a saddle", "ωB97M-V_tunnelling_factor_at_the_highest_saddle": [1.0, 1.0, 1.0, 1.0]}, "run_times": ["search over shapes, conformers and spins, with the learned potential OrbMol-v2, 2 runs (25 to 28 atoms): 72 to 100 s each on 16 vCPUs (AMD EPYC, Intel Xeon).", "ωB97X-D3(BJ) relaxations and vibrations, and single points in four functionals, in PySCF, 3 runs (13 to 28 atoms): 289 to 2,268 s each on 8 vCPUs (AMD EPYC, Intel Xeon).", "search over shapes, conformers and spins, with the learned potential OrbMol-v2, 2 runs (13 to 16 atoms): 22 to 47 s each on 4 vCPUs (AMD EPYC, Intel Xeon).", "ωB97X-D3(BJ) relaxations and vibrations, and single points in four functionals, in PySCF (25 atoms): 2,325 s on 16 vCPUs (AMD EPYC).", "search for a reaction's path, with the learned potential OrbMol-v2, 2 runs (41 atoms): 1,260 to 2,563 s each on 16 vCPUs (AMD EPYC, Intel Xeon).", "ωB97X-D3(BJ) saddle search and vibrations, and single points in four functionals, in PySCF (41 atoms): 7,404 s on 32 vCPUs (AMD EPYC).", "ωB97X-D3(BJ) relaxation of a complex, its vibrations, and single points in four functionals, in PySCF (41 atoms): 6,658 s on 32 vCPUs (AMD EPYC)."]}